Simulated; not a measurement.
{"formula": "Rb2K5O2I3", "space_group": "I4/mmm", "property": "effective masses", "method": {"name": "r²SCAN+rVV10 without spin–orbit coupling or phonons, as the bare bands' conductivity masses, averaged over each edge's carriers at 300 K", "program": "The DFT code and BoltzTraP2 26.3.1", "known_error": "In our tests against HSE06 with spin–orbit coupling, r²SCAN's mean masses were 8% off for the electrons of 12 semiconductors and 13% off for the holes of nine, which were mostly too light."}, "notes": ["A carrier's mass is the harmonic mean over directions.", "The distance to the next band is the least at one k-point, among the states within 0.1 eV of the edge.", "Values are capped at 50 mₑ. A heavier mass is only rough, and the interpolation's noise can make it far too light.", "The remaining notes are on the crystal's structure and ground state.", "The gap in r²SCAN+rVV10 is typically 20 to 30% too narrow, by our tests."], "structure": {"cell": {"a": 5.274, "c": 28.43}, "sites": [["Rb", "4e", 0, 0, 0.1868], ["K", "2a", 0, 0, 0], ["K", "8g", 0, 0.5, 0.0919], ["O", "4e", 0, 0, 0.0926], ["I", "2b", 0, 0, 0.5], ["I", "4e", 0, 0, 0.3187]], "relaxed_in": "r²SCAN+rVV10", "starting_structure": "a guess, made by putting other elements into another crystal's structure, and relaxing or resizing it with learned potentials"}, "values": {"electron_mass_mₑ": 0.36, "electron_masses_by_direction_mₑ": {"in the ab plane": 0.35, "along c": 0.39}, "electron_density_of_states_mass_mₑ": 0.35, "effective_density_of_conduction_states_at_300_K_per_cm3": 5.3e+18, "conduction_bottom_at": "Γ", "distance_to_the_next_conduction_band_eV": 0.6, "hole_mass_mₑ": 2.2, "hole_masses_by_direction_mₑ": {"in the ab plane": 1.5, "along c": "over 50"}, "hole_density_of_states_mass_mₑ": 5.3, "effective_density_of_valence_states_at_300_K_per_cm3": 3.1e+20, "valence_top_at": "Γ", "distance_to_the_next_valence_band_eV": 0.0}, "ground_state": {"method": "r²SCAN+rVV10", "program": "dft", "energy_above_hull_meV_per_atom": 0, "magnetic_order": "none"}, "notes_on_the_results": {"notes": ["Holes, whose edge lies at Γ: 1.49 mₑ in the ab plane and 150 along c, with a harmonic mean of 2.22. Their density-of-states mass, with all bands and valleys, is 5.32 mₑ. Two bands meet at the edge, to within 5 meV."]}, "run_times": {"this_property": ["r²SCAN+rVV10 single point with band energies, 2 runs (12 atoms, 25 k-points): 11 s (bands at 1 k-point) and 16 s (bands at 21 k-points) on 4 vCPUs (Intel Xeon).", "r²SCAN+rVV10 single point with band energies, 5 runs (12 atoms, 25 k-points): from 7 s (bands at 92 k-points) to 12 s (bands at 320 k-points) on 16 vCPUs (AMD EPYC), summing to 49 s.", "BoltzTraP2, band interpolation and Boltzmann transport (12 atoms, 6 bands, 354 irreducible k-points): 11 s on 4 vCPUs (AMD EPYC).", "Together these used 16 vCPU-minutes."]}}